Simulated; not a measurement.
{"formula": "Ca2Cu3Ge", "space_group": "P6_3/mmc", "property": "plasma frequency and Fermi velocity", "method": {"name": "r²SCAN", "program": "The DFT code and BoltzTraP2 26.3.1", "known_error": "In our tests on 28 metals, its plasma frequencies missed the measured ones by 13% in the median and were mostly too high, most of all in the magnets Fe and FeSn, at 1.7 and 2.6 times the measured."}, "notes": ["BoltzTraP2 interpolated the bands from 1368 irreducible k-points. The sums over the Fermi surface are at 300 K, without spin–orbit coupling. The plasma frequency is Drude's, unscreened. All electrons are taken to have one mean free path λ, which isn't calculated. Correlations that make electrons heavier are left out."], "values": {"plasma_frequency_eV": 3.57, "rms_fermi_velocity_1e5_m_per_s": 4.42, "resistivity_times_mean_free_path_1e-16_ohm_m2": 18.9, "lowest_plasma_frequency_eV": 3.47, "highest_plasma_frequency_eV": 3.76, "resistivity_times_mean_free_path_along_best_axis_1e-16_ohm_m2": 15.4, "resistivity_times_mean_free_path_along_worst_axis_1e-16_ohm_m2": 21.3}, "structure": {"cell": {"a": 5.337, "c": 8.47}, "sites": [["Ca", "4f", "1/3", "2/3", 0.0562], ["Cu", "6h", 0.8331, 0.6662, 0.25], ["Ge", "2a", 0, 0, 0]], "relaxed_in": "r²SCAN", "starting_structure": "a guess, made by putting other elements into another crystal's structure, and relaxing or resizing it with learned potentials"}, "ground_state": {"method": "r²SCAN", "program": "dft", "energy_above_hull_meV_per_atom": 89, "magnetic_order": "none"}, "notes_on_the_results": {"notes": ["The plasma frequency is 3.47 eV in the ab plane and 3.76 along c, with a root mean square of 3.57. On their own k-mesh, these sums have 0.44 states per eV and atom at the Fermi level.", "The resistivity times λ is 21.3 × 10⁻¹⁶ Ω m² in the ab plane and 15.4 along c, with a harmonic mean of 18.9."]}, "run_times": {"this_property": ["r²SCAN single point with band energies (12 atoms, 320 k-points, bands at 48 k-points): 18 s on 4 vCPUs (AMD EPYC).", "r²SCAN single point with band energies, 9 runs (12 atoms, 320 k-points): from 8 s (bands at 95 k-points) to 22 s (bands at 320 k-points) on 16 vCPUs (AMD EPYC), summing to 2.7 min.", "BoltzTraP2, band interpolation and Boltzmann transport, 5 runs (12 atoms, 5 bands): from 5 s (48 irreducible k-points) to 21 s (1,368 irreducible k-points) on 4 vCPUs (AMD EPYC), summing to 43 s.", "Together these used 48 vCPU-minutes."]}}